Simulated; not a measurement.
{"formula": "Ra3HfSn2O9", "space_group": "P-3m1", "property": "orbital make-up of the electronic states", "method": {"name": "r²SCAN, with Löwdin's projections of the states", "program": "our DFT code", "known_error": "In our tests on 61 crystals, our DFT code and VASP agreed within 0.05 eV on a centre and 1 point on a share nine times in ten, but another choice of orbitals often changes a share by 10 to 60% of itself, and typically moves a centre by 0.1 eV, or by 0.3 for an early metal's d and 0.7 for a metal's p."}, "notes": ["Our DFT code projects the states on free atoms' orbitals, made orthogonal by Löwdin's method, and our own script averages over energy, so counts and shares are approximate.", "A shell's centre is the mean energy of the middle 80% of its filled states, over all its element's atoms, and its marks are the means around their 10% and 90% points. Its count includes its share of the bonds, so a formally empty shell has one too.", "What a shell has below the lowest energy that is counted, as in the 2s bands of N, O and F, is left out, so its count can be short.", "Energies are from the valence-band top, and states are counted down to −12 eV, or −17 for Sn 5s. A shell may have gaps between its marks, so its centre is a mean and needn't be a level. Weight in a distant band can pull a mark far out, and the centre too.", "The shares of the highest filled and the lowest empty state are means over any states that are degenerate with them. Those within 0.3 eV can differ, since a flatter band nearby can outweigh that state.", "The rest of the states lies in shells that aren't named, such as most elements' outer s, or in no orbital, as between the atoms. Most metals' empty p shells aren't projected on, so their neighbours' counts and shares take in part of that weight.", "The empty d shell of Ra is projected on for the shares, and not for the counts.", "The d shell of Ra is wide enough to take in part of the neighbours' states, so its weight in the filled states can be too high.", "These states are calculated without spin–orbit coupling, which would split Hf 5d and Sn 5p.", "The remaining notes are on the crystal's structure and ground state.", "Nearly all the compounds of Ra from which the hull is built are copies of like elements' compounds, so a missing competing phase is likelier than usual.", "The gap in r²SCAN is typically 20 to 30% too narrow, by our tests."], "values": {"filled_shells": {"Hf 5d": {"electrons_per_atom": 1.8, "centre_eV": -2.68, "lower_mark_eV": -6.3, "upper_mark_eV": -1.4}, "Sn 5s": {"electrons_per_atom": 0.6, "centre_eV": -6.33, "lower_mark_eV": -7.3, "upper_mark_eV": -4.8}, "Sn 5p": {"electrons_per_atom": 0.9, "centre_eV": -3.68, "lower_mark_eV": -6.7, "upper_mark_eV": -1.8}, "O 2p": {"electrons_per_atom": 5.2, "centre_eV": -1.57, "lower_mark_eV": -4.6, "upper_mark_eV": -0.3}}, "shares_within_0.3_eV_of_the_valence_band_top_percent": {"O 2p": 95, "Ra 6d": 1, "the rest": 3}, "shares_within_0.3_eV_of_the_conduction_band_bottom_percent": {"Sn 5s": 44, "O 2p": 16, "Sn 5p": 5, "Hf 5d": 1, "the rest": 34}, "shares_of_the_highest_filled_state_percent": {"O 2p": 99, "the rest": 1}, "shares_of_the_lowest_empty_state_percent": {"Sn 5s": 45, "O 2p": 13, "Sn 5p": 4, "Hf 5d": 1, "the rest": 37}}, "structure": {"cell": {"a": 5.928, "c": 7.261}, "sites": [["Ra", "1a", 0, 0, 0], ["Ra", "2d", "1/3", "2/3", 0.3304], ["Hf", "1b", 0, 0, 0.5], ["Sn", "2d", "1/3", "2/3", 0.8325], ["O", "3e", 0.5, 0, 0], ["O", "6i", 0.1669, 0.8331, 0.6669]], "relaxed_in": "r²SCAN", "starting_structure": "a guess, made by putting other elements into another crystal's structure, with its cell estimated from like compounds, by learned potentials and a fit to DFT's volumes"}, "ground_state": {"method": "r²SCAN", "program": "our DFT code", "energy_above_hull_meV_per_atom": 0, "magnetic_order": "none"}, "run_times": {"this_property": ["Our DFT code, r²SCAN single point with density of states, 2 runs (15 atoms, 100 k-points, 968-point k-mesh for the density of states): 34 to 45 s each on 16 vCPUs (Intel Xeon).", "Of these, the runs added for the analysis of the shells (methods run: r²SCAN) used 12 vCPU-minutes.", "Of these, the runs added for the analysis of the band edges (methods run: r²SCAN) used 9.1 vCPU-minutes.", "A calculation may also rest on runs that weren't added for it."]}}